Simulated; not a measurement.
{"reaction": "IrF6 + SiCl2 → Ir(SiCl2F)F5", "what": "Insertion in the gas: SiCl2 inserts into the Ir–F bond.", "about": "One reaction of two uncharged molecules in the gas. The first is a precursor for atomic layer or chemical vapour deposition, a fragment of one or the product of its earlier exchanges, and the other a co-reactant, etchant, by-product or radical that it may meet. Such reactions run where doses overlap, and are only analogues of those on a surface. The reaction was listed by rule, so the same pair may react faster in another way, and its molecules may never have been made. Each is taken as a monomer, though some, such as BH3 and many of Al's, dimerise. Formulas show which atoms are joined, and no multiple bonds.", "method": {"program": "PySCF 2.15.1, in Gaussian basis sets with density fitting. Elements beyond Kr have scalar-relativistic core potentials, and lighter ones no relativity.", "search": "The learned potential OrbMol-v2 searched each molecule's shapes, conformers and spins. It sought the path from random guesses with the bonds half made, and by drawing the free molecules together, and followed each saddle down on both sides. Isomers of one complex are taken to interconvert freely.", "structures": "The lowest few forms of each molecule and the lowest path's saddles were relaxed in ωB97X-D3(BJ), in def2-TZVP with def2-SVP on C and H. So were that path's intermediates, and the reactants' complex and the deepest one where the potential binds them by over 34 kJ/mol, in one whole spin. That functional also gave the harmonic vibrations (by finite differences), the dipoles, the Mayer bond orders and the Hirshfeld charges, whose free atoms are spherical, spin-restricted Hartree–Fock ones.", "energies": "Single points on those structures in def2-TZVPD, with no counterpoise correction. ωB97M-V is the main method, and each molecule has the spin that is lowest in it. Open shells are unrestricted, and so is a singlet saddle, pair's complex or molecule with a partly filled d shell, where ωB97X-D3(BJ) finds that lower. Those states were tested for stability only in that functional, from which the others start. The d⁰ molecules of Cr, Ru and Os were tested too, unless a doubt says otherwise, but are taken as open shells only where all four functionals prefer that by 8 kJ/mol or more, since exact exchange favours it. Other singlet molecules are restricted and untested. r²SCAN has no exact exchange, and usually puts barriers too low. Spin–orbit coupling is left out, but for the levels of free O, OH and halogen atoms, which are from separate first-order PBE0 runs in our DFT code.", "thermal_terms": "Ideal gases at 1 bar, of rigid rotors with unscaled harmonic vibrations, each in one conformer. The entropy of modes under about 100 cm⁻¹ is damped by Grimme's formula. All the methods share these terms."}, "known_errors": ["Against measurements on small molecules, ωB97M-V missed three of our five marks. Its reaction enthalpies are off by 7 kJ/mol on average (8%) in 27 cases with no transition metal, which passed, and by 20 (24%) in 14 with one, which missed. Its 16 rates of abstraction are off threefold on average, which passed. Its 12 other rates are off twentyfold, and their changes between like cases by 106%, which missed. The worst are its only two of transition metals: Ti(NMe2)4 with NH3 is ten million times too slow, for no known reason, and Fe(CO)4 with H2, which changes spin, 20,000 times too fast. Its 20 activation energies are off by 7 kJ/mol (42%), which missed. In that order CCSD(T), which lacks that Ti case, is off by 6%, 16%, elevenfold, eightfold and 21%. Four more cases have no calculated rate. Nearly all the rates are of silanes and germanes, and none is of Mo, W, Ru, Rh or Ir, nor of an exchange between centres, a silylation, an addition to an oxo or a transfer of O.", "In 47 random cases with a rate, most of them small, a separate search from other random starts gave one over ten times higher in 1 (2%), by 300,000 times, and over ten times lower in 2.", "DFT refines only the potential's lowest saddle for a stage, unless that fails. "], "molecules": {"IrF6": {"spin": "quartet", "reacting_bonds": ["Ir–F 1.83 Å, order 0.96"], "charges_e": ["Ir +0.87"], "dipole_D": 0.0, "symmetry_number": 24}, "SiCl2": {"spin": "singlet", "dipole_D": 0.89, "symmetry_number": 2}, "Ir(SiCl2F)F5": {"spin": "quartet", "reacting_bonds": ["Ir–Si 2.46 Å, order 0.75", "Si–F 1.58 Å, order 1.20"], "charges_e": ["Ir +0.66", "Si +0.39"], "dipole_D": 3.45, "symmetry_number": 1}}, "the_parted_bond_in_the_product": "Ir–F 3.19 Å, order 0.02", "reaction_enthalpy_at_298_K_kJ_mol": {"ωB97M-V": -328.6, "PW6B95-D3(BJ)": -320.0, "PBE0-D3(BJ)": -317.9, "r²SCAN-D4": -310.0, "range": "18.6 kJ/mol, 6% of their mean size", "signs": "agree"}, "of_which_zero_point_kJ_mol": 3.6, "reaction_entropy_at_298_K_J_mol_K": -136.9, "ωB97M-V_reaction_free_energy_at_1_bar_kJ_mol": {"100 °C": -276.4, "200 °C": -261.3, "300 °C": -246.2, "400 °C": -231.1}, "paths": [{"whole_spin": "quartet", "tries": 240, "path": "None was found, which doesn't show that the reaction is slow.", "lowest_complexes_found": [{"what": "the reactants' complex", "enthalpy_over_the_free_reactants_at_298_K_kJ_mol": {"ωB97M-V": -230.8, "PW6B95-D3(BJ)": -221.0, "PBE0-D3(BJ)": -212.6, "r²SCAN-D4": -185.8, "range": "45.0 kJ/mol, 21% of their mean size", "signs": "agree"}, "entropy_at_298_K_J_mol_K": -135.5, "parting": ["Ir–F 2.10 Å, order 0.29"], "forming": ["Ir–Si 3.26 Å, order 0.00", "Si–F 1.71 Å, order 0.78"], "other_bonds_between_the_two": ["F–Si 2.60 Å, order 0.14"], "charge_on_the_first_reactants_atoms_e": -0.26, "spin_on_them": 2.09}]}], "doubts": ["An open 5d shell has strong spin–orbit coupling, which is left out, and can move these energies by tens of kJ/mol.", "Some of these results are doubtful; see the notes after them."], "notes_on_the_results": {"doubts": ["In ωB97X-D3(BJ) Ir(SiCl2F)F5 has a quartet form at least 309 kJ/mol lower, in which a new F–Si bond has formed and a ligand has left the Ir, so it may not last."]}, "run_times": ["search over shapes, conformers and spins, with the learned potential OrbMol-v2, 3 runs (3 to 10 atoms): 10 to 59 s each on 4 vCPUs (AMD EPYC, Intel Xeon).", "ωB97X-D3(BJ) relaxations and vibrations, and single points in four functionals, in PySCF, 2 runs (7 to 10 atoms): 3,245 to 3,259 s each on 16 vCPUs (AMD EPYC).", "ωB97X-D3(BJ) relaxations and vibrations, and single points in four functionals, in PySCF (3 atoms): 74 s on 4 vCPUs (AMD EPYC).", "search for a reaction's path, with the learned potential OrbMol-v2, 2 runs (10 atoms): 411 to 674 s each on 16 vCPUs (AMD EPYC).", "ωB97X-D3(BJ) relaxation of a complex, its vibrations, and single points in four functionals, in PySCF (10 atoms): 2,490 s on 16 vCPUs (AMD EPYC)."]}